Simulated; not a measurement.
{"reaction": "Ir(CH2CHCH2)(CO)3 + CH4 → IrH(CH2CHCH2)(CH3)(CO)3", "what": "Oxidative addition in the gas: the metal inserts into the C–H bond of CH4.", "abbreviations": {"CH2CHCH2": "allyl"}, "about": "One reaction of two uncharged molecules in the gas. The first is a precursor for atomic layer or chemical vapour deposition, a fragment of one or the product of its earlier exchanges, and the other a co-reactant, etchant, by-product or radical that it may meet. Such reactions run where doses overlap, and are only analogues of those on a surface. The reaction was listed by rule, so the same pair may react faster in another way, and its molecules may never have been made. Each is taken as a monomer, though some, such as BH3 and many of Al's, dimerise. Formulas show which atoms are joined, and no multiple bonds.", "method": {"program": "PySCF 2.15.1, in Gaussian basis sets with density fitting. Elements beyond Kr have scalar-relativistic core potentials, and lighter ones no relativity.", "search": "The learned potential OrbMol-v2 searched each molecule's shapes, conformers and spins. It sought the path from random guesses with the bonds half made, and by drawing the free molecules together, and followed each saddle down on both sides. Isomers of one complex are taken to interconvert freely.", "structures": "The lowest few forms of each molecule and the lowest path's saddles were relaxed in ωB97X-D3(BJ), in def2-TZVP with def2-SVP on C and H. So were that path's intermediates, and the reactants' complex and the deepest one where the potential binds them by over 34 kJ/mol, in one whole spin. That functional also gave the harmonic vibrations (by finite differences), the dipoles, the Mayer bond orders and the Hirshfeld charges, whose free atoms are spherical, spin-restricted Hartree–Fock ones.", "energies": "Single points on those structures in def2-TZVPD, with no counterpoise correction. ωB97M-V is the main method, and each molecule has the spin that is lowest in it. Open shells are unrestricted, and so is a singlet saddle, pair's complex or molecule with a partly filled d shell, where ωB97X-D3(BJ) finds that lower. Those states were tested for stability only in that functional, from which the others start. The d⁰ molecules of Cr, Ru and Os were tested too, unless a doubt says otherwise, but are taken as open shells only where all four functionals prefer that by 8 kJ/mol or more, since exact exchange favours it. Other singlet molecules are restricted and untested. r²SCAN has no exact exchange, and usually puts barriers too low. Spin–orbit coupling is left out, but for the levels of free O, OH and halogen atoms, which are from separate first-order PBE0 runs in our DFT code.", "thermal_terms": "Ideal gases at 1 bar, of rigid rotors with unscaled harmonic vibrations, each in one conformer. The entropy of modes under about 100 cm⁻¹ is damped by Grimme's formula. All the methods share these terms.", "rates": "Transition-state theory from the free reactants over each saddle, with Eckart's tunnelling. That is in series with their meeting, as hard spheres 5 Å across, and with the products' parting, by detailed balance with such a meeting (or for a single product, with its falling apart at kT/h). They're forward rates, in the limit of high pressure, with any complex in a steady state. An error of 10 kJ/mol changes one eightfold at 300 °C. The shared entropies' error can be tenfold too, and isn't in the spread."}, "known_errors": ["Against measurements on small molecules, ωB97M-V missed three of our five marks. Its reaction enthalpies are off by 7 kJ/mol on average (8%) in 27 cases with no transition metal, which passed, and by 20 (24%) in 14 with one, which missed. Its 16 rates of abstraction are off threefold on average, which passed. Its 12 other rates are off twentyfold, and their changes between like cases by 106%, which missed. The worst are its only two of transition metals: Ti(NMe2)4 with NH3 is ten million times too slow, for no known reason, and Fe(CO)4 with H2, which changes spin, 20,000 times too fast. Its 20 activation energies are off by 7 kJ/mol (42%), which missed. In that order CCSD(T), which lacks that Ti case, is off by 6%, 16%, elevenfold, eightfold and 21%. Four more cases have no calculated rate. Nearly all the rates are of silanes and germanes, and none is of Mo, W, Ru, Rh or Ir, nor of an exchange between centres, a silylation, an addition to an oxo or a transfer of O.", "In 47 random cases with a rate, most of them small, a separate search from other random starts gave one over ten times higher in 1 (2%), by 300,000 times, and over ten times lower in 2.", "DFT refines only the potential's lowest saddle for a stage, unless that fails. "], "molecules": {"Ir(CH2CHCH2)(CO)3": {"spin": "singlet", "charges_e": ["Ir +0.07"], "dipole_D": 1.85, "symmetry_number": 1}, "CH4": {"spin": "singlet", "reacting_bonds": ["C–H 1.10 Å, order 1.00"], "dipole_D": 0.0, "symmetry_number": 12}, "IrH(CH2CHCH2)(CH3)(CO)3": {"search": "This form is from a further search, which made its ligands change places. It's 19 kJ/mol under the first search's in ωB97M-V, from which the path was sought.", "spin": "singlet", "reacting_bonds": ["Ir–C 2.14 Å, order 0.81", "Ir–H 1.61 Å, order 0.81"], "charges_e": ["Ir +0.12"], "dipole_D": 1.74, "symmetry_number": 1}}, "the_parted_bond_in_the_product": "C–H 2.57 Å, order 0.04", "reaction_enthalpy_at_298_K_kJ_mol": {"ωB97M-V": 64.0, "PW6B95-D3(BJ)": 80.4, "PBE0-D3(BJ)": 74.2, "r²SCAN-D4": 72.7, "range": "16.4 kJ/mol, 23% of their mean size", "signs": "agree"}, "of_which_zero_point_kJ_mol": 3.6, "reaction_entropy_at_298_K_J_mol_K": -126.1, "ωB97M-V_reaction_free_energy_at_1_bar_kJ_mol": {"100 °C": 111.3, "200 °C": 124.1, "300 °C": 136.8, "400 °C": 149.3}, "paths": [{"whole_spin": "singlet", "tries": 176, "path": "The lowest found. A lower one may exist.", "stages": [{"saddle_between": "the reactants' complex and the product, by descents on the potential, whose saddle is like this one", "imaginary_mode_cm-1": "974i", "enthalpy_over_the_free_reactants_at_298_K_kJ_mol": {"ωB97M-V": 158.6, "PW6B95-D3(BJ)": 170.9, "PBE0-D3(BJ)": 160.8, "r²SCAN-D4": 158.6, "range": "12.3 kJ/mol, 8% of their mean size", "signs": "agree"}, "of_which_zero_point_kJ_mol": -3.4, "entropy_at_298_K_J_mol_K": -121.6, "parting": ["C–H 1.47 Å, order 0.47"], "forming": ["Ir–C 2.29 Å, order 0.47", "Ir–H 1.65 Å, order 0.50"], "charge_on_the_first_reactants_atoms_e": -0.02, "structure_Å": "Ir 0.00 0.00 0.00; C 3.74 -1.56 0.16; H 4.72 -1.28 0.55; H 3.71 -1.99 -0.85; C 2.62 -1.39 0.88; H 2.71 -0.96 1.88; C 1.24 -1.72 0.42; H 1.29 -2.33 -0.50; H 0.72 -2.31 1.19; C 0.37 0.58 1.80; O 0.60 0.91 2.87; C -1.26 1.42 -0.42; O -2.03 2.22 -0.67; C 1.39 0.51 -1.31; O 2.22 0.77 -2.04; C -1.26 -1.53 -1.14; H -1.24 -1.06 0.24; H -0.55 -1.72 -1.96; H -2.19 -1.10 -1.55; H -1.50 -2.51 -0.70"}]}], "rates": {"°C": [100, 200, 300, 400], "log10_rate_constant_cm3_per_molecule_and_s": {"ωB97M-V": [-34.7, -30.0, -26.9, -24.7], "PW6B95-D3(BJ)": [-36.5, -31.4, -28.0, -25.6], "PBE0-D3(BJ)": [-35.1, -30.3, -27.1, -24.9], "r²SCAN-D4": [-34.7, -30.0, -26.9, -24.7], "range": [1.8, 1.4, 1.1, 0.9]}, "ωB97M-V_log10_chance_per_collision": [-25.5, -20.8, -17.8, -15.6], "ωB97M-V_limited_at_300_°C_by": "a saddle", "ωB97M-V_tunnelling_factor_at_the_highest_saddle": [1.9, 1.5, 1.3, 1.2]}, "doubts": ["A single product has to lose its energy in collisions, so at a reactor's low pressure the rate can be far lower, or the product may fall apart in another way."], "run_times": ["search over shapes, conformers and spins, with the learned potential OrbMol-v2, 3 runs (5 to 20 atoms): 9 to 213 s each on 4 vCPUs (AMD EPYC, Intel Xeon).", "ωB97X-D3(BJ) relaxations and vibrations, and single points in four functionals, in PySCF, 2 runs (15 to 20 atoms): 1,408 to 4,471 s each on 8 vCPUs (AMD EPYC).", "ωB97X-D3(BJ) relaxations and vibrations, and single points in four functionals, in PySCF (5 atoms): 15 s on 4 vCPUs (AMD EPYC).", "search for a reaction's path, with the learned potential OrbMol-v2, 2 runs (20 atoms): 691 to 725 s each on 16 vCPUs (AMD EPYC).", "ωB97X-D3(BJ) saddle search and vibrations, and single points in four functionals, in PySCF (20 atoms): 2,140 s on 8 vCPUs (AMD EPYC).", "search for forms with the ligands in other places, with the learned potential OrbMol-v2 (20 atoms): 47 s on 4 vCPUs (Intel Xeon).", "ωB97X-D3(BJ) relaxations and vibrations, and single points in four functionals, in PySCF, 2 runs (20 atoms): 1,423 to 2,365 s each on 16 vCPUs (AMD EPYC)."]}